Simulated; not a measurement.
{"material": "amorphous Al₅₉Y₃₅Si₆ oxide", "family": "silicate, aluminate and oxynitride glasses", "design": {"Al": 59, "Mg": 0, "Sr": 0, "La": 0, "Y": 35, "Sc": 0, "Ta": 0, "Ti": 0, "nitrogen": 0}, "nominal_atomic_percent": {"Al": 23.32, "Y": 13.83, "Si": 2.37, "O": 60.47}, "method": "One small cell of this glass, which a learned potential quenched from the melt. r²SCAN in the DFT code relaxed the atoms without spin, in a cell whose volume the potential had set, and HSE06 was run on the result. A gap lies between a cell's highest filled and lowest empty levels at Γ, so tail and defect states count. The formation energy is from the elements' crystals and O₂ and N₂ molecules, with no correction. The quench is many orders of magnitude faster than any real melt's, and the glass has no hydrogen or pores, so a deposited film may be denser or lighter. This composition may crystallise or unmix when it is really melted.", "check_against_measurements": "None of these values has been checked against measurements.", "atoms_in_the_cell": {"Al": 19, "O": 49, "Si": 2, "Y": 11}, "shows_crystalline_order": false, "formation_energy_ev_per_atom": -3.352, "r2scan_gap_ev": 4.306, "hse06_gap_ev": 5.339, "relaxation": {"converged": true, "steps": 5, "energy_change_ev": -0.061, "largest_force_left_ev_per_angstrom": 0.049}, "structure_from_the_learned_potential": {"cubic_cell_side_angstrom": 10.09, "positions_angstrom": {"Al": [[6.604, 5.577, 8.506], [4.699, 5.473, 0.526], [4.683, 7.442, 8.0], [4.753, 0.296, 3.928], [5.565, 7.716, 2.608], [0.245, 3.781, 3.496], [4.788, 2.467, 1.631], [7.98, 5.779, 3.042], [7.094, 7.728, 0.275], [0.516, 9.285, 4.767], [6.253, 2.822, 8.955], [6.504, 3.131, 3.93], [9.384, 6.862, 8.251], [2.787, 4.861, 2.455], [1.044, 1.848, 6.006], [1.975, 6.634, 0.054], [9.995, 6.396, 5.225], [5.364, 0.275, 7.096], [4.27, 2.654, 6.292]], "O": [[3.219, 6.954, 7.176], [8.893, 9.696, 5.044], [8.023, 9.178, 9.854], [5.947, 8.921, 1.239], [3.079, 5.563, 4.058], [7.671, 2.126, 4.833], [7.856, 2.135, 9.512], [2.603, 1.331, 0.407], [6.416, 2.566, 2.316], [0.994, 0.574, 8.588], [4.137, 4.081, 1.623], [6.541, 0.002, 3.868], [1.608, 3.58, 2.448], [1.409, 0.126, 5.929], [0.224, 4.72, 4.966], [7.299, 4.074, 7.838], [0.515, 2.197, 4.316], [4.997, 3.253, 4.769], [8.818, 6.95, 4.066], [8.783, 0.842, 2.738], [0.713, 6.119, 8.97], [6.044, 6.657, 7.079], [1.175, 3.316, 9.13], [1.716, 6.18, 1.73], [4.364, 6.638, 1.856], [3.943, 1.3, 2.683], [0.106, 1.804, 0.712], [4.435, 9.237, 8.142], [9.766, 8.451, 7.669], [6.949, 9.674, 6.966], [1.104, 7.654, 5.23], [7.108, 6.754, 1.839], [8.96, 6.168, 6.659], [5.343, 1.615, 0.158], [5.379, 1.963, 7.622], [5.883, 4.424, 9.758], [4.377, 4.343, 7.034], [1.235, 9.373, 3.188], [3.244, 5.534, 9.613], [9.071, 4.469, 2.355], [5.556, 6.932, 9.514], [4.463, 0.713, 5.624], [5.941, 7.228, 4.29], [2.448, 8.303, 9.852], [4.203, 8.866, 3.235], [8.019, 6.436, 9.29], [9.647, 2.163, 6.928], [7.149, 4.732, 4.277], [2.482, 2.715, 6.51]], "Si": [[1.287, 1.757, 9.632], [8.021, 0.673, 4.131]], "Y": [[4.046, 9.731, 0.331], [2.408, 4.72, 7.769], [7.412, 7.936, 5.673], [2.498, 7.566, 3.271], [1.868, 8.783, 7.592], [4.892, 5.505, 5.27], [1.492, 1.301, 2.458], [7.363, 0.722, 1.114], [8.535, 3.795, 6.151], [8.809, 0.31, 8.094], [9.304, 3.741, 0.154]]}}, "structure_relaxed_by_dft": {"cubic_cell_side_angstrom": 10.09, "positions_angstrom": {"Al": [[6.61, 5.582, 8.507], [4.696, 5.486, 0.524], [4.691, 7.442, 7.98], [4.747, 0.29, 3.934], [5.548, 7.724, 2.594], [0.255, 3.779, 3.51], [4.787, 2.474, 1.638], [7.964, 5.768, 3.038], [7.091, 7.728, 0.268], [0.503, 9.289, 4.758], [6.265, 2.823, 8.976], [6.498, 3.132, 3.939], [9.385, 6.872, 8.257], [2.758, 4.854, 2.438], [1.054, 1.844, 6.015], [1.98, 6.641, 0.054], [9.971, 6.399, 5.217], [5.387, 0.285, 7.092], [4.271, 2.652, 6.316]], "O": [[3.226, 6.959, 7.159], [8.887, 9.706, 5.053], [8.018, 9.18, 9.837], [5.956, 8.924, 1.236], [3.062, 5.555, 4.042], [7.668, 2.129, 4.843], [7.869, 2.136, 9.527], [2.622, 1.336, 0.412], [6.411, 2.558, 2.332], [1.039, 0.588, 8.553], [4.131, 4.092, 1.629], [6.537, 10.084, 3.877], [1.57, 3.581, 2.406], [1.411, 0.122, 5.918], [0.214, 4.726, 4.974], [7.305, 4.078, 7.849], [0.542, 2.203, 4.319], [5.001, 3.245, 4.797], [8.791, 6.94, 4.062], [8.775, 0.841, 2.753], [0.724, 6.136, 8.958], [6.05, 6.653, 7.061], [1.178, 3.299, 9.141], [1.701, 6.186, 1.726], [4.337, 6.662, 1.833], [3.937, 1.318, 2.706], [0.117, 1.752, 0.691], [4.454, 9.241, 8.132], [9.784, 8.46, 7.691], [6.961, 9.677, 6.965], [1.078, 7.654, 5.229], [7.093, 6.743, 1.834], [8.965, 6.173, 6.669], [5.358, 1.617, 0.168], [5.404, 1.967, 7.626], [5.889, 4.434, 9.767], [4.375, 4.34, 7.061], [1.228, 9.381, 3.185], [3.239, 5.529, 9.612], [9.064, 4.451, 2.38], [5.55, 6.935, 9.495], [4.465, 0.711, 5.634], [5.907, 7.239, 4.282], [2.454, 8.304, 9.842], [4.195, 8.874, 3.213], [8.021, 6.446, 9.29], [9.649, 2.17, 6.919], [7.113, 4.748, 4.28], [2.485, 2.709, 6.533]], "Si": [[1.314, 1.739, 9.628], [8.011, 0.674, 4.141]], "Y": [[4.061, 9.722, 0.31], [2.411, 4.719, 7.769], [7.382, 7.939, 5.638], [2.49, 7.568, 3.26], [1.877, 8.779, 7.583], [4.884, 5.481, 5.258], [1.514, 1.302, 2.467], [7.37, 0.701, 1.13], [8.525, 3.79, 6.156], [8.826, 0.305, 8.088], [9.345, 3.71, 0.198]]}}, "run_times": ["a learned potential's quench at 7 K/ps in LAMMPS, 4 melts to a run, 4 runs (400 to 402 atoms): 2,467 to 4,592 s each on 4 vCPUs (AMD EPYC, Intel Xeon).", "a learned potential's quench of 6 small cells in LAMMPS (81 atoms): 138 s on 4 vCPUs (AMD EPYC).", "r²SCAN relaxation, 6 runs (81 atoms): 33 to 120 s each on 16 vCPUs (AMD EPYC, Intel Xeon).", "r²SCAN single point, 6 runs (81 atoms): 5 to 11 s each on 16 vCPUs (AMD EPYC).", "HSE06 single point, 6 runs (81 atoms): 11 to 36 s each on 16 vCPUs (AMD EPYC, Intel Xeon)."]}